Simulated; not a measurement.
{"formula": "Sr7Ru4O19", "space_group": "C2/m", "property": "dielectric response", "method": {"name": "PBEsol+U (U = 3.5 eV on Ru) perturbation theory, at 0 K", "program": "dft", "known_error": "In our tests of PBEsol on magnetic insulators, nearly all with a U, the electronic permittivity was typically 17% above the measured one (17 crystals, whose mean errors ran from 5 to 40%), and the static one typically 15% off, mostly too high, and at worst by about 43% (19, many measured at room temperature), but no tested crystal had a moment on a 4d or 5d metal."}, "notes": ["HSE06, or a U, can also open a gap in a crystal that is really a metal, and an insulator's response then doesn't apply to it.", "The remaining notes are on the crystal's structure and ground state.", "Without a U, r²SCAN can turn an insulating oxide or halide with moments into a metal.", "r²SCAN can give a metal moments that are too large, or that the real one lacks, and can choose the wrong order."], "caution": "Some of these results are doubtful; see the notes after them.", "values": {"static_permittivity": null, "electronic_permittivity": null, "ionic_permittivity": null, "refractive_index": null, "principal_refractive_indices": null, "birefringence": null, "reflectance_below_the_gap": null, "electronic_polarisability_Å3_per_formula_unit": null, "static_permittivity_tensor": null, "electronic_permittivity_tensor": null, "born_charges_e": null, "infrared_active_frequencies_cm-1": null, "permittivity_that_each_adds": null, "other_optical_frequencies_cm-1": null, "highest_polar_longitudinal_frequency_cm-1": null}, "structure": {"cell": {"a": 13.576, "b": 5.548, "c": 10.345, "beta": 98.58}, "sites": [["Sr", "2a", 0, 0, 0], ["Sr", "4i", 0.0793, 0, 0.6687], ["Sr", "4i", 0.2988, 0, 0.9086], ["Sr", "4i", 0.3616, 0, 0.5495], ["Ru", "4i", 0.1729, 0, 0.2847], ["Ru", "4i", 0.4634, 0, 0.1783], ["O", "2b", 0, 0.5, 0], ["O", "4i", 0.1042, 0, 0.433], ["O", "4i", 0.1989, 0, 0.119], ["O", "4i", 0.4513, 0, 0.355], ["O", "8j", 0.0704, 0.2551, 0.216], ["O", "8j", 0.1276, 0.2558, 0.8748], ["O", "8j", 0.2405, 0.2605, 0.6518]], "relaxed_in": "r²SCAN", "starting_structure": "a guess, made by putting other elements into another crystal's structure, and relaxing or resizing it with learned potentials"}, "ground_state": {"method": "r²SCAN", "program": "dft", "energy_above_hull_meV_per_atom": 0, "magnetic_order": "antiferromagnetic"}, "notes_on_the_results": {"notes": ["No permittivity is given. In r²SCAN the gap is under 0.3 eV, so the crystal was relaxed again in PBEsol+U, with a U of 3.5 eV on Ru. These results are for that crystal, and the structure that is given is the one from which it began. The new cell is 2.0% smaller, and its gap on the k-mesh is 0.03 eV. In PBEsol+U the crystal has no gap, so it screens a steady field completely.", "The crystal has no gap in r²SCAN, and a separate run found one of 0.50 eV in HSE06.", "The remaining notes are on the crystal's structure and ground state.", "The ground state leaves out spin–orbit coupling, which is strong on Ru, and can change or remove the moments, and with them the order and any gap."]}, "run_times": {"this_property": ["PBEsol+U single point, 7 runs (60 atoms, spin-polarised): from 21 s (16 k-points) to 80 s (120 k-points) on 16 vCPUs (AMD EPYC), summing to 5.9 min.", "PBEsol+U search for the lowest filling of the orbitals (60 atoms, 4 k-points, spin-polarised, light settings): 4.0 min on 16 vCPUs (AMD EPYC).", "PBEsol+U relaxation (60 atoms, 60 k-points, spin-polarised, 8 steps): 2.4 min on 16 vCPUs (AMD EPYC).", "PBEsol+U single point with band energies, 3 runs (60 atoms, 120 k-points, spin-polarised): from 86 s (bands at 15 k-points) to 3.5 min (bands at 119 k-points) on 16 vCPUs (AMD EPYC), summing to 7.0 min.", "Together these used 5.2 vCPU-hours."]}}